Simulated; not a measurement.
{"material": "P3₁21 Te(10-10) on P6₃/mmc MoSe₂(0001)", "family": "junctions of semiconductors and insulators", "design": {"substrate": "MoSe2", "film": "Te", "fit": 1}, "method": "One abrupt interface between two stoichiometric slabs in vacuum, at 0 K, with the film strained to the substrate. Indices are on the axes of each space group's standard setting. Each crystal was relaxed beforehand in r²SCAN+rVV10 in VASP. The learned potential PET-MAD ranked its faces and endings, and with D3 chose the arrangement, and but for magnetic metals and some other magnets set the film's thinning and inner displacements and each slab's far face, which DFT holds as they are. r²SCAN+rVV10 in our DFT code (PAW, 480 eV, dipole correction) relaxed up to 6 Å on each side of the interface, and the same atoms of each slab alone, for up to three pairs of endings. The values are those of the pair with the highest work of separation less the cost of its two cuts, which is the potential's less what the bare slabs gain in DFT. Band edges are those of the unstrained bulk crystals in HSE06, plus any spin–orbit shift from r²SCAN in VASP, lined up by the atoms' potentials in each slab's middle, and followed to the interface along any field there.", "check_against_measurements": {"summary": "The valence offsets were compared with published measurements on 103 pairs, whatever face was measured, and the conduction offsets on 40, many of them derived from measured gaps. They were 0.91 and 0.93 eV off (root mean square). Half of the valence offsets were within 0.38 eV, but 19 missed by over 1 eV, and the worst by 3.9 eV. Sorted afterwards, those with a face that is said to be made neutral by a partly filled plane, or with a warning of a field, did no better than predicting no change, and those with a gap of over 6 eV were about 1.2 eV off. The work and the dipole are unchecked. About a fifth of the library was added after this comparison: most of its magnets, ordered alloys and semimetals, every crystal of over 24 atoms, and those with Pr, Nd or a noble gas.", "properties": {"valence offset": {"bar": "missed, with a mean error in a change of 0.92 eV, against a bar of 0.35 and 1.76 for predicting no change", "least_change_taken_as_resolved": "0.95 eV"}, "conduction offset": {"bar": "missed, with a mean error in a change of 0.70 eV, against a bar of 0.35 and 1.42 for predicting no change", "least_change_taken_as_resolved": "0.95 eV"}}}, "warnings": ["Nothing tests how far the two crystals would react in time, or whether this interface could be grown. Other faces, endings or oxygen contents can give very different values."], "substrate": {"formula": "MoSe2", "space_group": "P6_3/mmc", "lattice_lengths_A": [3.31, 3.31, 13.126], "face": "(0001)", "cells_in_the_ending": 1, "outer_planes_before_relaxing": "Se, Mo at 1.7 Å", "on_the_relaxed_bare_face": "each element's outermost atom lies at a depth of 0.0 Å for Se and 1.7 Å for Mo", "hse06_gap_eV": 1.4, "r2scan_rvv10_gap_without_spin_orbit_coupling_eV": 1.0, "spin_orbit_coupling_included": true, "bare_ionisation_energy_eV": 5.4, "bare_electron_affinity_eV": 4.0}, "film": {"formula": "Te", "space_group": "P3_121", "lattice_lengths_A": [4.467, 4.467, 5.95], "face": "(10-10)", "cells_in_the_ending": 1, "outer_planes_before_relaxing": "Te, Te at 1.0 Å, Te at 2.1 Å", "note": "The lattice lengths are the unstrained crystal's, and the bare levels the strained film's.", "hse06_gap_eV": 0.41, "r2scan_rvv10_gap_without_spin_orbit_coupling_eV": 0.34, "spin_orbit_coupling_included": true, "bare_ionisation_energy_eV": 4.63, "bare_electron_affinity_eV": 4.21}, "fit": "3 cells of Te(10-10) on 8 of MoSe₂(0001), with [0001] along [1-100], in 75.9 Å² and 150 atoms; the film is strained by −1.2% and −3.6% in the plane and +4.0% along its normal", "values": {"valence_offset_eV": 0.68, "conduction_offset_eV": -0.31, "work_of_separation_J_per_m2": 0.29, "shortest_distance_across_A": 3.49, "interface_dipole_eV": -0.09, "alignment": "straddling (type I), with the lower conduction edge in Te and the higher valence edge in Te"}, "standard_errors": {}, "definitions": {"valence_offset_eV": "The film's valence edge less the substrate's.", "conduction_offset_eV": "The film's conduction edge less the substrate's.", "work_of_separation_J_per_m2": "The energy to part the interface into two relaxed slabs, with the film still strained.", "shortest_distance_across_A": "The shortest distance between an atom of the substrate and one of the film.", "interface_dipole_eV": "How far joining raises the film's levels against the substrate's, from where a common vacuum level puts them."}, "search": ["the learned potential PET-MAD, with D3's dispersion, relaxed 32 placings, and has a work of separation of 0.31 J/m² for this one", "MoSe₂ ends, before relaxing and in one cell of its face, in Se, Mo at 1.7 Å", "Te ends, before relaxing and in one cell of its face, in Te, Te at 1.0 Å, Te at 2.1 Å", "Te is chiral, and the search may have laid it in either hand"], "other_endings": [], "bonding": "shortest distance across 3.49 Å (Te–Se, the film's atom first); contacts within 1.17 times their covalent radii and 0.7 Å of both atoms' shortest: none", "structure": {"cell_A": [[0.0, 5.733, 0.0], [-13.24, 0.0, 0.0], [0.0, 0.0, 64.0]], "symbols": "Se Mo Se Se Mo Se Se Mo Se Se Mo Se Se Mo Se Se Mo Se Se Mo Se Se Mo Se Se Mo Se Se Mo Se Se Mo Se Se Mo Se Se Mo Se Se Mo Se Se Mo Se Se Mo Se Se Mo Se Se Mo Se Se Mo Se Se Mo Se Se Mo Se Se Mo Se Se Mo Se Se Mo Se Se Mo Se Se Mo Se Se Mo Se Se Mo Se Se Mo Se Se Mo Se Se Mo Se Se Mo Se Te Te Te Te Te Te Te Te Te Te Te Te Te Te Te Te Te Te Te Te Te Te Te Te Te Te Te Te Te Te Te Te Te Te Te Te Te Te Te Te Te Te Te Te Te Te Te Te Te Te Te Te Te Te", "substrate_atoms": 96, "positions_from_the_learned_potential_A": [[-8.27, 0.96, 7.66], [-9.93, 1.91, 9.32], [-8.27, 0.95, 10.96], [-9.93, 1.91, 14.25], [-8.27, 0.96, 15.91], [-9.93, 1.91, 17.57], [-8.27, 0.96, 20.81], [-9.93, 1.91, 22.47], [-8.27, 0.96, 24.13], [-9.94, 1.91, 27.41], [-8.28, 0.95, 29.06], [-9.93, 1.91, 30.72], [-9.93, 3.82, 7.66], [-11.58, 4.78, 9.32], [-9.93, 3.82, 10.96], [-11.58, 4.78, 14.25], [-9.93, 3.82, 15.91], [-11.58, 4.78, 17.57], [-9.93, 3.82, 20.81], [-11.58, 4.78, 22.47], [-9.93, 3.82, 24.13], [-11.59, 4.78, 27.42], [-9.93, 3.82, 29.07], [-11.59, 4.79, 30.72], [-4.96, 0.96, 7.66], [-6.62, 1.91, 9.32], [-4.96, 0.95, 10.96], [-6.62, 1.91, 14.25], [-4.96, 0.96, 15.91], [-6.62, 1.91, 17.57], [-4.96, 0.96, 20.81], [-6.62, 1.91, 22.47], [-4.96, 0.96, 24.13], [-6.62, 1.91, 27.42], [-4.97, 0.95, 29.07], [-6.63, 1.89, 30.71], [-6.62, 3.82, 7.66], [-8.27, 4.78, 9.32], [-6.62, 3.82, 10.96], [-8.27, 4.78, 14.25], [-6.62, 3.82, 15.91], [-8.27, 4.78, 17.57], [-6.62, 3.82, 20.81], [-8.27, 4.78, 22.47], [-6.62, 3.82, 24.13], [-8.28, 4.77, 27.41], [-6.63, 3.82, 29.07], [-8.28, 4.78, 30.72], [-1.65, 0.96, 7.66], [-3.31, 1.91, 9.32], [-1.65, 0.95, 10.96], [-3.31, 1.91, 14.25], [-1.66, 0.96, 15.91], [-3.31, 1.91, 17.57], [-1.66, 0.96, 20.81], [-3.31, 1.91, 22.47], [-1.66, 0.96, 24.13], [-3.31, 1.91, 27.42], [-1.66, 0.97, 29.07], [-3.32, 1.91, 30.73], [-3.31, 3.82, 7.66], [-4.96, 4.78, 9.32], [-3.31, 3.82, 10.96], [-4.96, 4.78, 14.25], [-3.31, 3.82, 15.91], [-4.96, 4.78, 17.57], [-3.31, 3.82, 20.81], [-4.96, 4.78, 22.47], [-3.31, 3.82, 24.13], [-4.97, 4.77, 27.42], [-3.32, 3.82, 29.08], [-4.97, 4.77, 30.73], [-11.58, 0.96, 7.66], [-13.24, 1.91, 9.32], [-11.58, 0.95, 10.96], [0.0, 1.91, 14.25], [-11.58, 0.96, 15.91], [0.0, 1.91, 17.57], [-11.58, 0.96, 20.81], [0.0, 1.91, 22.47], [-11.58, 0.96, 24.13], [-0.01, 1.92, 27.42], [-11.59, 0.97, 29.07], [-0.0, 1.92, 30.73], [-13.24, 3.82, 7.66], [-1.65, 4.78, 9.32], [-13.24, 3.82, 10.96], [-1.66, 4.78, 14.25], [0.0, 3.82, 15.91], [-1.66, 4.78, 17.57], [0.0, 3.82, 20.81], [-1.66, 4.78, 22.47], [0.0, 3.82, 24.13], [-1.66, 4.78, 27.43], [-0.0, 3.82, 29.07], [-1.66, 4.79, 30.72], [-8.93, 2.18, 56.34], [-7.2, 0.22, 55.37], [-8.99, 4.03, 54.23], [-6.8, 1.95, 52.22], [-9.44, 5.73, 51.16], [-6.83, 3.81, 50.1], [-9.03, 1.91, 48.2], [-7.24, 5.73, 47.13], [-9.04, 3.81, 46.08], [-6.82, 1.91, 44.18], [-9.44, 5.73, 43.11], [-6.83, 3.81, 42.05], [-9.03, 1.91, 40.15], [-7.24, 5.73, 39.09], [-9.0, 3.77, 38.02], [-6.76, 1.72, 36.03], [-9.38, 5.52, 34.89], [-6.66, 3.59, 33.95], [-0.11, 2.18, 56.34], [-11.61, 0.22, 55.37], [-0.16, 4.03, 54.23], [-11.22, 1.95, 52.22], [-0.62, 5.73, 51.16], [-11.25, 3.81, 50.1], [-0.2, 1.91, 48.2], [-11.65, 5.73, 47.13], [-0.21, 3.81, 46.08], [-11.24, 1.91, 44.18], [-0.62, 5.73, 43.11], [-11.25, 3.81, 42.05], [-0.2, 1.91, 40.15], [-11.65, 5.73, 39.09], [-0.18, 3.77, 38.01], [-11.17, 1.7, 36.06], [-0.52, 5.53, 34.9], [-11.14, 3.55, 33.96], [-4.52, 2.18, 56.34], [-2.78, 0.22, 55.37], [-4.58, 4.03, 54.23], [-2.39, 1.95, 52.22], [-5.03, 5.73, 51.16], [-2.42, 3.81, 50.1], [-4.62, 1.91, 48.2], [-2.82, 5.73, 47.13], [-4.63, 3.81, 46.08], [-2.41, 1.91, 44.18], [-5.03, 5.73, 43.11], [-2.42, 3.81, 42.05], [-4.62, 1.91, 40.15], [-2.82, 5.73, 39.09], [-4.59, 3.78, 38.02], [-2.33, 1.72, 36.04], [-4.93, 5.55, 34.92], [-2.26, 3.55, 33.93]], "relaxed_positions_A": [[-8.27, 0.96, 7.66], [-9.93, 1.91, 9.32], [-8.27, 0.95, 10.96], [-9.93, 1.91, 14.25], [-8.27, 0.96, 15.91], [-9.93, 1.91, 17.57], [-8.27, 0.96, 20.81], [-9.93, 1.91, 22.47], [-8.27, 0.96, 24.13], [-9.93, 1.91, 27.39], [-8.28, 0.95, 29.05], [-9.93, 1.9, 30.71], [-9.93, 3.82, 7.66], [-11.58, 4.78, 9.32], [-9.93, 3.82, 10.96], [-11.58, 4.78, 14.25], [-9.93, 3.82, 15.91], [-11.58, 4.78, 17.57], [-9.93, 3.82, 20.81], [-11.58, 4.78, 22.47], [-9.93, 3.82, 24.13], [-11.59, 4.78, 27.4], [-9.93, 3.82, 29.06], [-11.59, 4.79, 30.71], [-4.96, 0.96, 7.66], [-6.62, 1.91, 9.32], [-4.96, 0.95, 10.96], [-6.62, 1.91, 14.25], [-4.96, 0.96, 15.91], [-6.62, 1.91, 17.57], [-4.96, 0.96, 20.81], [-6.62, 1.91, 22.47], [-4.96, 0.96, 24.13], [-6.62, 1.91, 27.4], [-4.97, 0.95, 29.06], [-6.63, 1.89, 30.71], [-6.62, 3.82, 7.66], [-8.27, 4.78, 9.32], [-6.62, 3.82, 10.96], [-8.27, 4.78, 14.25], [-6.62, 3.82, 15.91], [-8.27, 4.78, 17.57], [-6.62, 3.82, 20.81], [-8.27, 4.78, 22.47], [-6.62, 3.82, 24.13], [-8.28, 4.77, 27.4], [-6.62, 3.81, 29.06], [-8.28, 4.78, 30.72], [-1.65, 0.96, 7.66], [-3.31, 1.91, 9.32], [-1.65, 0.95, 10.96], [-3.31, 1.91, 14.25], [-1.66, 0.96, 15.91], [-3.31, 1.91, 17.57], [-1.66, 0.96, 20.81], [-3.31, 1.91, 22.47], [-1.66, 0.96, 24.13], [-3.31, 1.91, 27.4], [-1.66, 0.97, 29.06], [-3.32, 1.9, 30.72], [-3.31, 3.82, 7.66], [-4.96, 4.78, 9.32], [-3.31, 3.82, 10.96], [-4.96, 4.78, 14.25], [-3.31, 3.82, 15.91], [-4.96, 4.78, 17.57], [-3.31, 3.82, 20.81], [-4.96, 4.78, 22.47], [-3.31, 3.82, 24.13], [-4.97, 4.77, 27.41], [-3.32, 3.82, 29.07], [-4.97, 4.77, 30.72], [-11.58, 0.96, 7.66], [-13.24, 1.91, 9.32], [-11.58, 0.95, 10.96], [0.0, 1.91, 14.25], [-11.58, 0.96, 15.91], [0.0, 1.91, 17.57], [-11.58, 0.96, 20.81], [0.0, 1.91, 22.47], [-11.58, 0.96, 24.13], [-0.01, 1.92, 27.4], [-11.59, 0.97, 29.05], [0.0, 1.91, 30.72], [-13.24, 3.82, 7.66], [-1.65, 4.78, 9.32], [-13.24, 3.82, 10.96], [-1.66, 4.78, 14.25], [0.0, 3.82, 15.91], [-1.66, 4.78, 17.57], [0.0, 3.82, 20.81], [-1.66, 4.78, 22.47], [0.0, 3.82, 24.13], [-1.66, 4.78, 27.41], [-0.0, 3.82, 29.07], [-1.66, 4.79, 30.71], [-8.91, 2.14, 56.26], [-7.17, 0.18, 55.29], [-8.96, 3.99, 54.15], [-6.77, 1.91, 52.14], [-9.41, 5.69, 51.08], [-6.8, 3.77, 50.02], [-9.0, 1.87, 48.12], [-7.21, 5.69, 47.06], [-9.01, 3.77, 46.0], [-6.79, 1.87, 44.1], [-9.41, 5.69, 43.03], [-6.8, 3.77, 41.97], [-9.0, 1.87, 40.07], [-7.21, 5.69, 39.01], [-8.99, 3.74, 37.96], [-6.76, 1.73, 36.02], [-9.37, 5.55, 34.91], [-6.69, 3.61, 33.95], [-0.08, 2.14, 56.26], [-11.58, 0.18, 55.29], [-0.13, 3.99, 54.15], [-11.19, 1.91, 52.14], [-0.59, 5.69, 51.08], [-11.22, 3.77, 50.02], [-0.17, 1.87, 48.12], [-11.62, 5.69, 47.06], [-0.19, 3.77, 46.0], [-11.21, 1.87, 44.1], [-0.59, 5.69, 43.03], [-11.22, 3.77, 41.97], [-0.17, 1.87, 40.07], [-11.62, 5.69, 39.01], [-0.16, 3.74, 37.96], [-11.17, 1.72, 36.03], [-0.53, 5.55, 34.92], [-11.13, 3.58, 33.96], [-4.49, 2.14, 56.26], [-2.75, 0.18, 55.29], [-4.55, 3.99, 54.15], [-2.36, 1.91, 52.14], [-5.0, 5.69, 51.08], [-2.39, 3.77, 50.02], [-4.59, 1.87, 48.12], [-2.79, 5.69, 47.06], [-4.6, 3.77, 46.0], [-2.38, 1.87, 44.1], [-5.0, 5.69, 43.03], [-2.39, 3.77, 41.97], [-4.59, 1.87, 40.07], [-2.79, 5.69, 39.01], [-4.57, 3.74, 37.96], [-2.34, 1.73, 36.01], [-4.94, 5.58, 34.93], [-2.26, 3.56, 33.92]], "largest_force_eV_per_A": 0.038}, "run_times": ["structure search with the learned potential PET-MAD and D3 (150 atoms): 171 s on 16 vCPUs (Intel Xeon).", "r²SCAN+rVV10 potentials and edges of a bulk crystal in our DFT code, 2 runs (3 to 6 atoms): 4 to 5 s each on 16 vCPUs (AMD EPYC).", "HSE06 band edges of a bulk crystal in our DFT code, 2 runs (3 to 6 atoms): 7 to 9 s each on 16 vCPUs (AMD EPYC).", "r²SCAN+rVV10 relaxation of a slab in our DFT code, 3 runs (54 to 150 atoms): 66 to 800 s each on 16 vCPUs (AMD EPYC).", "r²SCAN+rVV10 single point of a slab in our DFT code, 3 runs (54 to 150 atoms): 23 to 347 s each on 16 vCPUs (AMD EPYC, Intel Xeon)."]}